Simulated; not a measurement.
{"formula": "FrLiS", "space_group": "P4/nmm", "property": "effective masses", "method": {"name": "r²SCAN+rVV10 without spin–orbit coupling or phonons, as the bare bands' conductivity masses, averaged over each edge's carriers at 300 K", "program": "The DFT code and BoltzTraP2 26.3.1", "known_error": "In our tests against HSE06 with spin–orbit coupling, r²SCAN's mean masses were 8% off for the electrons of 12 semiconductors and 13% off for the holes of nine, which were mostly too light."}, "notes": ["A carrier's mass is the harmonic mean over directions.", "The distance to the next band is the least at one k-point, among the states within 0.1 eV of the edge.", "Spin–orbit coupling on its heavy atoms can change the masses markedly.", "Spin–orbit coupling splits a degenerate valence top, and can make the holes' density-of-states mass lighter.", "Values are capped at 50 mₑ. A heavier mass is only rough, and the interpolation's noise can make it far too light.", "The remaining notes are on the crystal's structure and ground state.", "Nearly all the compounds of Fr from which the hull is built are copies of like elements' compounds, so a missing competing phase is likelier than usual.", "The gap in r²SCAN+rVV10 is typically 20 to 30% too narrow, by our tests."], "caution": "Some of these results are doubtful; see the notes after them.", "values": {"electron_mass_mₑ": 0.41, "electron_masses_by_direction_mₑ": {"in the ab plane": 0.36, "along c": 0.57}, "electron_density_of_states_mass_mₑ": 0.45, "effective_density_of_conduction_states_at_300_K_per_cm3": 7.5e+18, "conduction_bottom_at": "Γ", "distance_to_the_next_conduction_band_eV": 0.01, "hole_mass_mₑ": 1.7, "hole_masses_by_direction_mₑ": {"in the ab plane": 1.1, "along c": "over 50"}, "hole_density_of_states_mass_mₑ": 8.6, "effective_density_of_valence_states_at_300_K_per_cm3": 6.3e+20, "valence_top_at": "Z", "distance_to_the_next_valence_band_eV": 0.0}, "structure": {"origin_choice": 2, "cell": {"a": 4.443, "c": 8.149}, "sites": [["Fr", "2c", 0.25, 0.25, 0.3374], ["Li", "2a", 0.75, 0.25, 0], ["S", "2c", 0.25, 0.25, 0.8484]], "relaxed_in": "r²SCAN+rVV10", "starting_structure": "a guess, made by putting other elements into another crystal's structure, with its cell estimated from like compounds, by learned potentials and a fit to DFT's volumes"}, "ground_state": {"method": "r²SCAN+rVV10", "program": "dft", "energy_above_hull_meV_per_atom": 0, "magnetic_order": "none"}, "notes_on_the_results": {"notes": ["Holes, whose edge lies at Z: 1.15 mₑ in the ab plane and 75 along c, with a harmonic mean of 1.71. Their density-of-states mass, with all bands and valleys, is 8.60 mₑ. Two bands meet at the edge, to within 5 meV.", "With spin–orbit coupling the valence top is at Γ, so the holes' masses may differ from these."]}, "run_times": {"this_property": ["r²SCAN+rVV10 single point with band energies, 2 runs (6 atoms, 75 k-points): 11 s (bands at 50 k-points) and 11 s (bands at 1 k-point) on 4 vCPUs (Intel Xeon).", "r²SCAN+rVV10 single point with band energies, 5 runs (6 atoms, 75 k-points): from 5 s (bands at 201 k-points) to 23 s (bands at 320 k-points) on 16 vCPUs, summing to 57 s.", "BoltzTraP2, band interpolation and Boltzmann transport (6 atoms, 5 bands, 733 irreducible k-points): 21 s on 4 vCPUs (Intel Xeon).", "Together these used 18 vCPU-minutes."]}}